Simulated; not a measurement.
{"formula": "Sr2AgSn3", "space_group": "Fmmm", "property": "Bader charges", "method": {"name": "r²SCAN, with Bader's analysis of the density", "program": "our DFT code", "known_error": "In our tests on over 100 crystals, our DFT code's and VASP's mean charges of an element differed by 0.01 e in the median, and by about 0.3 e at most, in perchlorates, where our DFT code's match a calculation with all the electrons."}, "notes": ["Sites are numbered by element in the order of the structure's list, and are given only where an element's atoms differ by 0.05 e or more.", "A Bader charge is not an oxidation state: in a salt it's usually smaller, and in an alloy it also counts how the atoms share the space.", "Our own script averages the atoms' charges, and gives any maximum of the density on a bond between two like atoms of a non-metal or metalloid to those atoms.", "Electrons between the atoms, as in an electride, count as an atom's unless the density has a maximum there.", "The values leave out spin–orbit coupling."], "structure": {"cell": {"a": 9.52, "b": 9.502, "c": 16.444}, "sites": [["Sr", "8f", 0.25, 0.25, 0.25], ["Sr", "8g", 0.2452, 0, 0], ["Ag", "8i", 0, 0, 0.3329], ["Sn", "8i", 0, 0, 0.1699], ["Sn", "16m", 0, 0.2429, 0.4151]], "relaxed_in": "r²SCAN", "starting_structure": "a guess, made by putting other elements into a known structure and scaling its cell"}, "values": {"mean_charges_e": {"Sr": 1.42, "Ag": -0.62, "Sn": -0.74}, "charges_of_unlike_sites_e": {"Sn1": -0.79, "Sn2": -0.71}, "mean_basin_volumes_Å3": {"Sr": 21.8, "Ag": 29.6, "Sn": 37.6}}, "ground_state": {"method": "r²SCAN", "program": "our DFT code", "energy_above_hull_meV_per_atom": 12, "magnetic_order": "none"}, "run_times": {"this_property": ["Our DFT code, r²SCAN single point with Bader charges (12 atoms, 243 k-points): 14 s on 16 vCPUs (Intel Xeon)."]}}